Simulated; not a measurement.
{"property": "energy of a planar fault", "host": "ZnO", "host_structure": "wurtzite", "fault": "inversion domain boundary of the type IDB* on (1 0 -1 0)", "condition": "10×10²⁰ free electrons per cm³", "series": ["The inversion domain boundary of the type IDB* on (1 0 -1 0) in wurtzite ZnO, by free carriers"], "definition": "The energy is the excess over the perfect crystal, for each unit of the fault's area. The two elements change places across the boundary, and one side is shifted by c/2, so that as built no like atoms bond. The carriers have a uniform background of opposite charge in place of dopants, in the neutral crystal's lattice. The smearing weakens their binding, and a deep level can draw only on the carriers of this short cell.", "method": "r²SCAN, with plane waves and PAW, in a periodic cell of 88 atoms with no vacuum, and two boundaries in its 62 Å. Its structure was searched for in the unstrained neutral crystal. The learned potential PET-MAD relaxed 4 shaken starts, and 4 in cells doubled in the plane. r²SCAN relaxed the ideal structure, the potential's lowest and a shake of the best, with the atoms and the cell's third vector free. No atom was added or removed. The best was then shaken and relaxed again with the free carriers, so a quite different form that this favours would be missed. The plane waves faded out smoothly about a cutoff of 540 eV, with Gaussian smearing of 0.1 eV, and energies are taken to zero width. It was relaxed on 16×10×1 k-points, and its energy is on 31×20×2. The DFT code's search for lower electronic states ran on each final structure, on the coarser mesh, and included magnetic ones. HSE06 and PBEsol repeated it as single points on r²SCAN's structures, at 510 and 510 eV. The structures were scaled by 0.999 for PBEsol, which brings the pure host to that functional's own volume. HSE06 took the coarser mesh, and its energies add r²SCAN's change from that to the finer one. There is no spin–orbit coupling, and no vibration or temperature. Neighbours are listed out to 2.40 Å, or to 1.22 times the nearest one's distance if that is more.", "known_errors": "Boundaries of this sort haven't been checked against measurements. Cells half as long again moved 14 faults' energies by 1.2 mJ/m² (0.5%) on average, and at most by 9 (2.5%). A search with about three times the starts changed none of 19 boundaries drawn at random. The effect of strain or of carriers hasn't been checked against measurements.", "doubts": ["Some of these results are doubtful; see the notes after them."], "fault_energy_mJ_per_m2": {"r2SCAN": 173, "HSE06": 156, "PBEsol": 168, "LDA": null}, "agreement": "The methods agree on the sign. They span 17, or 10% of their mean size.", "at_the_fault_r2SCAN": {"energy_for_each_cell_of_the_plane_meV": 181.9, "area_of_that_cell_ang2": 16.86, "on_the_coarser_mesh_mJ_per_m2": 173, "expansion_along_the_normal_ang": 0.063, "nearest_inequivalent_atoms": [{"element": "Zn", "height_ang": -4.7, "neighbours_ang": "3 O at 1.971, 1 O at 1.979", "bader_charge_e": 1.27}, {"element": "O", "height_ang": -4.7, "neighbours_ang": "3 Zn at 1.969, 1 Zn at 1.979", "bader_charge_e": -1.3}, {"element": "Zn", "height_ang": -3.78, "neighbours_ang": "2 O at 1.968, 2 O at 1.976", "bader_charge_e": 1.28}, {"element": "O", "height_ang": -3.77, "neighbours_ang": "2 Zn at 1.970, 2 Zn at 1.976", "bader_charge_e": -1.3}, {"element": "O", "height_ang": -1.9, "neighbours_ang": "2 Zn at 1.952, 2 Zn at 1.978", "bader_charge_e": -1.3}, {"element": "Zn", "height_ang": -1.89, "neighbours_ang": "2 O at 1.953, 2 O at 1.978", "bader_charge_e": 1.28}, {"element": "Zn", "height_ang": -0.99, "neighbours_ang": "2 O at 1.952, 1 O at 1.969, 1 O at 2.029", "bader_charge_e": 1.27}, {"element": "O", "height_ang": -0.98, "neighbours_ang": "2 Zn at 1.953, 1 Zn at 1.969, 1 Zn at 2.029", "bader_charge_e": -1.3}]}, "perfect_crystal_r2SCAN": {"space_group": "P6_3mc (186)", "unstrained_cell_to_which_the_indices_refer": {"a_ang": 3.236, "b_ang": 3.236, "c_ang": 5.212, "alpha": 90.0, "beta": 90.0, "gamma": 120.0}, "bulk_modulus_at_fixed_shape_and_sites_GPa": 150, "unstrained_gap_eV": 1.26, "atoms": [{"element": "Zn", "neighbours_ang": "3 O at 1.971, 1 O at 1.978", "bader_charge_e": 1.27}, {"element": "O", "neighbours_ang": "3 Zn at 1.971, 1 Zn at 1.978", "bader_charge_e": -1.3}]}, "structure_r2SCAN": {"space_group": "Pnnm (58)", "cell_ang": [[3.236, 0.0, 0.0], [0.0, 5.212, 0.0], [0.0, 0.0, 61.773]], "atoms_ang": ["Zn 0.001 -0.022 0.871", "O 0.001 3.211 0.871", "Zn 1.618 2.583 1.805", "O 1.618 0.605 1.805", "Zn 1.618 -0.022 3.673", "O 1.618 3.211 3.673", "Zn 0.001 2.583 4.607", "O 0.001 0.605 4.607", "Zn 0.001 -0.022 6.476", "O 0.001 3.211 6.475", "Zn 1.618 2.583 7.407", "O 1.618 0.605 7.410", "Zn 1.618 -0.022 9.279", "O 1.618 3.211 9.277", "Zn 0.001 2.579 10.203", "O 0.001 0.604 10.212", "Zn 0.001 -0.016 12.089", "O 0.001 3.215 12.074", "Zn 1.618 2.616 12.987", "O 1.618 0.587 13.002", "O 1.618 2.657 14.956", "Zn 1.618 0.628 14.971", "O 0.001 0.028 15.883", "Zn 0.001 3.260 15.869", "O 0.001 2.640 17.746", "Zn 0.001 0.665 17.755", "O 1.618 0.033 18.681", "Zn 1.618 3.266 18.679", "O 1.618 2.639 20.548", "Zn 1.618 0.661 20.550", "O 0.001 0.033 21.483", "Zn 0.001 3.266 21.482", "O 0.001 2.639 23.350", "Zn 0.001 0.661 23.351", "O 1.618 0.033 24.285", "Zn 1.618 3.266 24.285", "O 1.618 2.639 26.153", "Zn 1.618 0.660 26.153", "O 0.001 0.033 27.087", "Zn 0.001 3.266 27.087", "O 0.001 2.638 28.955", "Zn 0.001 0.660 28.955", "O 1.618 0.033 29.889", "Zn 1.618 3.266 29.889", "O 1.618 2.639 31.757", "Zn 1.618 0.660 31.757", "O 0.001 0.033 32.691", "Zn 0.001 3.266 32.691", "O 0.001 2.639 34.559", "Zn 0.001 0.660 34.560", "O 1.618 0.033 35.494", "Zn 1.618 3.266 35.493", "O 1.618 2.639 37.361", "Zn 1.618 0.660 37.362", "O 0.001 0.033 38.296", "Zn 0.001 3.267 38.294", "O 0.001 2.639 40.163", "Zn 0.001 0.660 40.166", "O 1.618 0.034 41.098", "Zn 1.618 3.271 41.089", "O 1.618 2.634 42.961", "Zn 1.618 0.654 42.976", "O 0.001 0.051 43.888", "Zn 0.001 3.233 43.873", "Zn 0.001 0.010 45.857", "O 0.001 3.193 45.842", "Zn 1.618 2.590 46.755", "O 1.618 0.610 46.770", "Zn 1.618 -0.027 48.641", "O 1.618 3.209 48.632", "Zn 0.001 2.583 49.565", "O 0.001 0.605 49.567", "Zn 0.001 -0.023 51.437", "O 0.001 3.211 51.434", "Zn 1.618 2.583 52.369", "O 1.618 0.605 52.369", "Zn 1.618 -0.023 54.238", "O 1.618 3.211 54.237", "Zn 0.001 2.583 55.171", "O 0.001 0.605 55.171", "Zn 0.001 -0.022 57.039", "O 0.001 3.211 57.039", "Zn 1.618 2.584 57.973", "O 1.618 0.605 57.973", "Zn 1.618 -0.022 59.842", "O 1.618 3.211 59.841", "Zn 0.001 2.584 60.775", "O 0.001 0.605 60.776"]}, "notes_on_the_results": {"doubts": ["In HSE06 the DFT code warned of excitonic_instability. That is a numerical caution on a cell with little or no gap, and not a finding.", "LDA gave no result, as its run crashed, or ran out of time or memory."]}, "run_times": ["r²SCAN relaxation of the perfect crystal, in the DFT code (4 atoms): 13 s on 8 vCPUs (AMD EPYC).", "a search of a boundary's structures on the learned potential PET-MAD (88 atoms): 73 s on 16 vCPUs (AMD EPYC).", "r²SCAN relaxation of a fault, with single points of it and of the perfect crystal, in the DFT code (88 atoms): 1,160 s on 16 vCPUs (AMD EPYC).", "r²SCAN relaxation of a fault under its strain or carriers, with single points of it and of the perfect crystal, in the DFT code, in which at least one calculation stopped for want of memory (88 atoms): 2,037 s on 32 vCPUs (Intel Xeon).", "HSE06 single points on r²SCAN's structures, in the DFT code (88 atoms): 3,356 s on 32 vCPUs (AMD EPYC).", "PBEsol search for the perfect crystal's volume, in the DFT code (4 atoms): 4 s on 8 vCPUs (AMD EPYC).", "PBEsol single points on r²SCAN's structures, in the DFT code, 2 runs (88 atoms): 285 to 738 s each on 32 vCPUs (AMD EPYC, Intel Xeon).", "LDA search for the perfect crystal's volume, in the DFT code (4 atoms): 6 s on 8 vCPUs (AMD EPYC).", "LDA single points on r²SCAN's structures, in the DFT code (88 atoms): 475 s on 32 vCPUs (AMD EPYC)."]}